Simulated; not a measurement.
{"reaction": "Ru(CH3)Cp(CO)2 + SiCl2 → Ru(SiCl2CH3)Cp(CO)2", "what": "Insertion in the gas: SiCl2 inserts into the Ru–CH3 bond.", "abbreviations": {"Cp": "cyclopentadienyl, C5H5"}, "about": "One reaction of two uncharged molecules in the gas. The first is a precursor for atomic layer or chemical vapour deposition, a fragment of one or the product of its earlier exchanges, and the other a co-reactant, etchant, by-product or radical that it may meet. Such reactions run where doses overlap, and are only analogues of those on a surface. The reaction was listed by rule, so the same pair may react faster in another way, and its molecules may never have been made. Each is taken as a monomer, though some, such as BH3 and many of Al's, dimerise. Formulas show which atoms are joined, and no multiple bonds.", "method": {"program": "PySCF 2.15.1, in Gaussian basis sets with density fitting. Elements beyond Kr have scalar-relativistic core potentials, and lighter ones no relativity.", "search": "The learned potential OrbMol-v2 searched each molecule's shapes, conformers and spins. It sought the path from random guesses with the bonds half made, and by drawing the free molecules together, and followed each saddle down on both sides. Isomers of one complex are taken to interconvert freely.", "structures": "The lowest few forms of each molecule and the lowest path's saddles were relaxed in ωB97X-D3(BJ), in def2-TZVP with def2-SVP on C and H. So were that path's intermediates, and the reactants' complex and the deepest one where the potential binds them by over 34 kJ/mol, in one whole spin. That functional also gave the harmonic vibrations (by finite differences), the dipoles, the Mayer bond orders and the Hirshfeld charges, whose free atoms are spherical, spin-restricted Hartree–Fock ones.", "energies": "Single points on those structures in def2-TZVPD, with no counterpoise correction. ωB97M-V is the main method, and each molecule has the spin that is lowest in it. Open shells are unrestricted, and so is a singlet saddle, pair's complex or molecule with a partly filled d shell, where ωB97X-D3(BJ) finds that lower. Those states were tested for stability only in that functional, from which the others start. The d⁰ molecules of Cr, Ru and Os were tested too, unless a doubt says otherwise, but are taken as open shells only where all four functionals prefer that by 8 kJ/mol or more, since exact exchange favours it. Other singlet molecules are restricted and untested. r²SCAN has no exact exchange, and usually puts barriers too low. Spin–orbit coupling is left out, but for the levels of free O, OH and halogen atoms, which are from separate first-order PBE0 runs in our DFT code.", "thermal_terms": "Ideal gases at 1 bar, of rigid rotors with unscaled harmonic vibrations, each in one conformer. The entropy of modes under about 100 cm⁻¹ is damped by Grimme's formula. All the methods share these terms."}, "known_errors": ["Against measurements on small molecules, ωB97M-V missed three of our five marks. Its reaction enthalpies are off by 7 kJ/mol on average (8%) in 27 cases with no transition metal, which passed, and by 20 (24%) in 14 with one, which missed. Its 16 rates of abstraction are off threefold on average, which passed. Its 12 other rates are off twentyfold, and their changes between like cases by 106%, which missed. The worst are its only two of transition metals: Ti(NMe2)4 with NH3 is ten million times too slow, for no known reason, and Fe(CO)4 with H2, which changes spin, 20,000 times too fast. Its 20 activation energies are off by 7 kJ/mol (42%), which missed. In that order CCSD(T), which lacks that Ti case, is off by 6%, 16%, elevenfold, eightfold and 21%. Four more cases have no calculated rate. Nearly all the rates are of silanes and germanes, and none is of Mo, W, Ru, Rh or Ir, nor of an exchange between centres, a silylation, an addition to an oxo or a transfer of O.", "In 47 random cases with a rate, most of them small, a separate search from other random starts gave one over ten times higher in 1 (2%), by 300,000 times, and over ten times lower in 2.", "DFT refines only the potential's lowest saddle for a stage, unless that fails. "], "molecules": {"Ru(CH3)Cp(CO)2": {"spin": "singlet", "reacting_bonds": ["Ru–C 2.12 Å, order 0.94"], "charges_e": ["Ru +0.33"], "dipole_D": 3.07, "symmetry_number": 1}, "SiCl2": {"spin": "singlet", "dipole_D": 0.89, "symmetry_number": 2}, "Ru(SiCl2CH3)Cp(CO)2": {"spin": "singlet", "reacting_bonds": ["Ru–Si 2.32 Å, order 0.90", "Si–C 1.86 Å, order 1.18"], "charges_e": ["Ru +0.25", "Si +0.20"], "dipole_D": 4.06, "symmetry_number": 1}}, "the_parted_bond_in_the_product": "Ru–C 3.62 Å, order 0.00", "reaction_enthalpy_at_298_K_kJ_mol": {"ωB97M-V": -303.4, "PW6B95-D3(BJ)": -303.6, "PBE0-D3(BJ)": -320.3, "r²SCAN-D4": -315.8, "range": "16.9 kJ/mol, 5% of their mean size", "signs": "agree"}, "of_which_zero_point_kJ_mol": 7.6, "reaction_entropy_at_298_K_J_mol_K": -188.6, "ωB97M-V_reaction_free_energy_at_1_bar_kJ_mol": {"100 °C": -232.3, "200 °C": -212.6, "300 °C": -192.9, "400 °C": -173.4}, "paths": [{"whole_spin": "singlet", "tries": 224, "path": "The lowest found, which DFT didn't confirm whole, so it has no rate. A lower one may exist.", "stages": [{"no_saddle_in_DFT": "The potential has one between the reactants' complex and the product. DFT converged one from it, but its descents didn't reach those minima.", "electronic_energy_of_the_potentials_saddle_over_the_free_reactants_kJ_mol": {"ωB97M-V": 77.8, "PW6B95-D3(BJ)": 63.6, "PBE0-D3(BJ)": 63.4, "r²SCAN-D4": 66.2, "range": "14.4 kJ/mol, 21% of their mean size", "signs": "agree"}}], "lowest_complexes_found": [{"what": "the reactants' complex", "enthalpy_over_the_free_reactants_at_298_K_kJ_mol": {"ωB97M-V": -27.2, "PW6B95-D3(BJ)": -32.7, "PBE0-D3(BJ)": -35.0, "r²SCAN-D4": -30.4, "range": "7.8 kJ/mol, 25% of their mean size", "signs": "agree"}, "entropy_at_298_K_J_mol_K": -173.8, "parting": ["Ru–C 2.14 Å, order 0.94"], "forming": ["Ru–Si 2.96 Å, order 0.30", "Si–C 4.83 Å, order 0.00"], "charge_on_the_first_reactants_atoms_e": 0.26}]}], "run_times": ["search over shapes, conformers and spins, with the learned potential OrbMol-v2, 3 runs (3 to 22 atoms): 10 to 216 s each on 4 vCPUs (AMD EPYC).", "ωB97X-D3(BJ) relaxations and vibrations, and single points in four functionals, in PySCF (19 atoms): 2,860 s on 8 vCPUs (AMD EPYC).", "ωB97X-D3(BJ) relaxations and vibrations, and single points in four functionals, in PySCF (3 atoms): 74 s on 4 vCPUs (AMD EPYC).", "ωB97X-D3(BJ) relaxations and vibrations, and single points in four functionals, in PySCF (22 atoms): 4,941 s on 16 vCPUs (AMD EPYC).", "search for a reaction's path, with the learned potential OrbMol-v2, 2 runs (22 atoms): 767 to 901 s each on 16 vCPUs (Intel Xeon).", "ωB97X-D3(BJ) saddle search and vibrations, and single points in four functionals, in PySCF (22 atoms): 17,615 s on 16 vCPUs (AMD EPYC).", "ωB97X-D3(BJ) relaxation of a complex, its vibrations, and single points in four functionals, in PySCF (22 atoms): 4,614 s on 16 vCPUs (Intel Xeon)."]}